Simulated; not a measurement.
{"property": "nucleation of a metal on a surface: a small cluster, flat against heaped", "metal": "Rh", "atoms": 2, "substrate": "monolayer 1T-SnS₂", "series": ["Rh clusters on monolayer 1T-SnS₂, by the number of atoms", "Clusters of 2 atoms on monolayer 1T-SnS₂, by the metal", "Clusters of 2 Rh atoms, by the substrate"], "slab": "It's one free-standing layer. Its cell has 48 atoms.", "method": "Plane-wave PAW DFT, with a dipole correction, a 2×2 k-mesh and 0.03 eV of Gaussian smearing, from which the energies are extrapolated to none. r²SCAN+rVV10 (cutoff 450 eV) chose the structures. PBEsol (420 eV) and rev-vdW-DF2 (420 eV) relaxed those again wherever they give a value, with no wider search. Each of these has its own lattice constant. HSE06+D3(BJ) (420 eV) gives single points on r²SCAN+rVV10's structures. In the DFT code each final energy had a search for lower electronic states with collinear spins, which doesn't try every magnetic order. There is no spin–orbit, zero-point or thermal term, and no vibrations were calculated. The free atom is in each method's lowest state, which needn't be the real atom's.", "search": "The learned potentials PET-MAD-S v1.6.0 and PET-OMat-S v1.0.0 (with D3) and a third one relaxed 350 random, grown and altered starts, and any that split or came within 4.3 Å of its periodic image was dropped. r²SCAN+rVV10 at 450 eV on a 1×1 k-mesh shifted off Γ began to relax 10 of their low structures, and went on with 3, of which 3 had the full settings. A potential also chose some of the relaxations' steps, but every structure here ends on DFT's own forces (at most 0.06 eV/Å, or 0.08 in the other relaxed methods).", "definitions": "A cluster is heaped if an atom sits on top of others, or stands over 1.2 Å above one and clearly further from the slab, so an upright one counts. Any other is called flat, and can be tilted, puckered or even three-dimensional. Either may be a saddle. One under which a bond of the slab has parted counts apart, as reacted. Reactions, alloying and defects weren't searched for. But for their difference, the energies are of the lower of flat and heaped, and a positive binding is a gain.", "known_errors": "This method missed our own marks against measurements. In r²SCAN+rVV10, dimers' binding on metals had a median error of 47% (0.09 eV; always guessing the measured median gives 34%), too strong in 6 of 14, with the right sign in 10 of 11 changes over 0.1 eV. Lone atoms' binding, nearly all on metals, had a median error of 26% (0.53 eV; always guessing the measured median gives 15%), too strong in 21 of 26, with the right sign in 48 of 62 changes over 0.1 eV. Whether the flat cluster of six is the lower gave the observed wetting in 50 of 59 pairs, and wrongly said 'wets' in 9 and 'does not wet' in 0, while guessing that metals alone are wetted gets 50. No nitride, silica or passivated face was among these. A search of twice the effort from another seed, on 25 random pairs of this sort, ended over 0.1 eV lower for 8 of 129 structures and as much higher for 1 (by at most 1.2 eV, or 11% of that one's binding against free atoms). It found 6 forms that the first hadn't, and missed 3. With a denser mesh (and a metal one layer thicker) or a wider sheet, the binding per atom of 12 clusters of four against free atoms moved by at most 0.09 eV (2%). Heaped less flat moved by at most 0.11 eV (10% of its mean size), but for one case whose new search missed the lowest heap, by 2.0 eV.", "doubts": ["Some of these results are doubtful; see the notes after them."], "note": "Its flat form's atoms differ in height by 1.3 Å, so that form isn't a level layer.", "energies_eV": {"heaped less flat, for the whole cluster (positive if flat is lower)": {"r²SCAN+rVV10": 0.95, "HSE06+D3(BJ)": 0.78}, "binding per atom, against lone adatoms": {"r²SCAN+rVV10": -0.55, "HSE06+D3(BJ)": -0.59}, "binding of the last atom, against a lone adatom": {"r²SCAN+rVV10": -1.1, "HSE06+D3(BJ)": -1.18}, "energy per atom over the bulk metal": {"r²SCAN+rVV10": 1.7}, "binding per atom, against free atoms": {"r²SCAN+rVV10": 4.09, "HSE06+D3(BJ)": 3.66}}, "agreement_on_the_sign": {"heaped less flat, for the whole cluster (positive if flat is lower)": "all 2 methods agree", "binding per atom, against lone adatoms": "all 2 methods agree"}, "changes_of_form": ["In PBEsol the flat cluster reacted with the surface.", "In rev-vdW-DF2 the flat cluster reacted with the surface."], "reacted_over_the_lowest_intact_in_r²SCAN+rVV10_eV": -2.47, "structures_in_r²SCAN+rVV10": {"surface_cell_ang": [[14.62, 0.0], [7.31, 12.66]], "flat": {"shape": "a line", "raised_atoms": 0, "distances_between_neighbours_ang": [2.62], "each_atom's_nearest_in_the_slab_ang": ["S 2.27, S 2.30", "S 2.27, S 2.27, S 2.28, Sn 2.46"], "heights_over_the_clean_slab's_highest_atom_but_H_ang": [1.47, 0.17], "largest_move_of_a_slab_atom_but_H_ang": 0.82, "bader_charge_e": 0.39, "atoms'_Hirshfeld_moments_muB": [1.0, 0.1], "moment_of_the_cell_muB": 2.0, "highest_filled_and_lowest_empty_level_on_the_mesh_from_the_vacuum_eV": [-5.2, -4.98], "binding_within_the_cluster_lifted_off_and_frozen_eV": 1.98, "binding_of_that_frozen_cluster_to_the_slab_eV": 6.19, "distance_to_its_periodic_image_ang": 12.6, "atoms_from_its_middle_ang": ["Rh 1.08 -0.36 0.65", "Rh -1.08 0.36 -0.65"], "nearest_slab_atoms_ang": ["S 2.30 -1.57 -0.82", "S 0.87 1.52 -0.65", "S -1.27 -1.91 -0.67", "S -3.06 1.47 -0.81", "Sn -1.22 0.42 -3.11"]}, "heaped": {"shape": "a line", "raised_atoms": 1, "distances_between_neighbours_ang": [2.54], "each_atom's_nearest_in_the_slab_ang": ["S 2.15", "S 2.28, S 2.30, S 2.30, Sn 2.49"], "heights_over_the_clean_slab's_highest_atom_but_H_ang": [2.13, 0.29], "largest_move_of_a_slab_atom_but_H_ang": 0.73, "bader_charge_e": 0.3, "atoms'_Hirshfeld_moments_muB": [1.1, 0.6], "moment_of_the_cell_muB": 2.0, "highest_filled_and_lowest_empty_level_on_the_mesh_from_the_vacuum_eV": [-5.27, -4.64], "binding_within_the_cluster_lifted_off_and_frozen_eV": 2.11, "binding_of_that_frozen_cluster_to_the_slab_eV": 5.12, "distance_to_its_periodic_image_ang": 13.3, "atoms_from_its_middle_ang": ["Rh -0.76 0.44 0.92", "Rh 0.76 -0.44 -0.92"], "nearest_slab_atoms_ang": ["S -1.21 0.69 -1.17", "S 2.77 0.65 -1.13", "S 0.81 -2.73 -1.14", "Sn 0.82 -0.48 -3.41"]}, "reacted": {"shape": "a line", "distances_between_neighbours_ang": [2.85], "each_atom's_nearest_in_the_slab_ang": ["S 2.22, S 2.28, S 2.37, Sn 2.45", "S 2.22, S 2.28, S 2.37, Sn 2.45"], "heights_over_the_clean_slab's_highest_atom_but_H_ang": [0.14, 0.14], "slab_bonds_parted": {"S–Sn": 2}, "largest_move_of_a_slab_atom_but_H_ang": 0.82, "bader_charge_e": 0.2, "atoms'_Hirshfeld_moments_muB": [0.0, 0.0], "moment_of_the_cell_muB": 0.0, "highest_filled_and_lowest_empty_level_on_the_mesh_from_the_vacuum_eV": [-5.95, -5.1], "distance_to_its_periodic_image_ang": 11.8, "atoms_from_its_middle_ang": ["Rh -0.71 1.23 0.00", "Rh 0.71 -1.23 0.00"], "nearest_slab_atoms_ang": ["S -1.46 -0.84 0.28", "S 1.05 2.68 -0.10", "S 2.84 -0.43 -0.10", "S 0.88 -3.60 -0.05", "S -2.68 2.56 -0.05", "Sn -0.89 1.52 -2.42", "Sn 0.87 -1.53 -2.42"]}}, "states_in_HSE06+D3(BJ)": {"flat": {"moment_of_the_cell_muB": 2.0, "highest_filled_and_lowest_empty_level_on_the_mesh_from_the_vacuum_eV": [-5.29, -4.75]}, "heaped": {"moment_of_the_cell_muB": 2.0, "highest_filled_and_lowest_empty_level_on_the_mesh_from_the_vacuum_eV": [-5.55, -4.42]}, "clean slab": {"band_edges_from_the_vacuum_on_a_3x3_mesh_through_Gamma_eV": [-7.41, -4.94]}, "D3's_part_of_heaped_less_flat_which_can_jump_with_coordination_eV": -0.01}, "lone_adatom": {"binding_against_the_free_atom_eV": {"r²SCAN+rVV10": 4.64, "PBEsol": 5.71, "rev-vdW-DF2": 5.16, "HSE06+D3(BJ)": 4.25}, "in_r²SCAN+rVV10": {"each_atom's_nearest_in_the_slab_ang": ["S 2.28, S 2.28, S 2.29, Sn 2.45"], "heights_over_the_clean_slab's_highest_atom_but_H_ang": [0.17], "largest_move_of_a_slab_atom_but_H_ang": 0.81, "bader_charge_e": 0.16, "atoms'_Hirshfeld_moments_muB": [0.6], "moment_of_the_cell_muB": 1.0, "highest_filled_and_lowest_empty_level_on_the_mesh_from_the_vacuum_eV": [-5.86, -5.25]}}, "free_atom's_unpaired_electrons": {"r²SCAN+rVV10": 3.0, "PBEsol": 3.0, "rev-vdW-DF2": 3.0, "HSE06+D3(BJ)": 3.0}, "bulk_metal_cohesive_energy_eV": {"r²SCAN+rVV10": 5.79, "PBEsol": 6.68, "rev-vdW-DF2": 6.11}, "clean_slab_in_r²SCAN+rVV10": {"band_edges_from_the_vacuum_on_a_3x3_mesh_through_Gamma_eV": [-7.12, -5.16]}, "notes_on_the_results": {"doubts": ["With 2 Rh a reacted structure lies lower in r²SCAN+rVV10, so the intact ones that the energies use are only metastable."]}, "run_times": ["relaxations with a learned potential, and not DFT, 5 runs (49 to 50 atoms): 1 to 11 s each on one shared H100.", "search for a cluster's structures on the learned potential PET-MAD-S v1.6.0, 2 runs (49 to 50 atoms): 111 to 301 s each on 8 vCPUs (AMD EPYC).", "search for a cluster's structures on the learned potential PET-OMat-S v1.0.0, 2 runs (49 to 50 atoms): 87 to 196 s each on 8 vCPUs (AMD EPYC, Intel Xeon).", "r²SCAN+rVV10 points of a first look at a cluster, in the DFT code, 7 runs (49 to 50 atoms): 104 to 365 s each on 8 vCPUs (AMD EPYC, AMD EPYC 9755, Intel Xeon).", "r²SCAN+rVV10 points of a first look at a cluster (first steps chosen on PET-MAD-S v1.6.0, corrected to them), in the DFT code, 3 runs (49 to 50 atoms): 115 to 148 s each on 8 vCPUs (AMD EPYC, AMD EPYC 9755).", "r²SCAN+rVV10 points of a first look at a cluster (first steps chosen on PET-OMat-S v1.0.0, corrected to them), in the DFT code, 4 runs (49 to 50 atoms): 118 to 171 s each on 8 vCPUs (AMD EPYC, AMD EPYC 9755, Intel Xeon).", "r²SCAN+rVV10 points that relax a cluster, in the DFT code, 2 runs (50 atoms): 84 to 109 s each on 8 vCPUs (AMD EPYC, AMD EPYC 9755).", "r²SCAN+rVV10 points that relax a cluster (first steps chosen on PET-MAD-S v1.6.0, corrected to them), in the DFT code, 2 runs (49 to 50 atoms): 91 to 359 s each on 8 vCPUs (AMD EPYC 9755, Intel Xeon).", "r²SCAN+rVV10 points that relax a cluster, with the search for lower states, in the DFT code, 2 runs (50 atoms): 305 to 1,020 s each on 16 vCPUs (Intel Xeon, Intel Xeon 6975P-C).", "r²SCAN+rVV10 points that relax a cluster, with the search for lower states (first steps chosen on PET-MAD-S v1.6.0, corrected to them), in the DFT code (50 atoms): 258 s on 16 vCPUs (Intel Xeon).", "PBEsol points that relax a cluster, with the search for lower states, in the DFT code, 2 runs (50 atoms): 156 to 208 s each on 16 vCPUs (Intel Xeon 6975P-C).", "rev-vdW-DF2 points that relax a cluster, with the search for lower states, in the DFT code, 2 runs (50 atoms): 176 to 277 s each on 16 vCPUs (AMD EPYC).", "HSE06+D3(BJ) single point of a cluster on its slab, with the search for lower states, in the DFT code, 3 runs (49 to 50 atoms): 30 to 59 s each on one H100.", "r²SCAN+rVV10 single points of a cluster lifted off its slab, with the search for lower states, in the DFT code, 2 runs (2 atoms): 356 to 1,443 s each on 8 vCPUs (AMD EPYC 9755).", "r²SCAN+rVV10 scan of a sheet's lattice constant in the DFT code (3 atoms): 14 s on 8 vCPUs (AMD EPYC).", "r²SCAN+rVV10 relaxation of a clean slab (48 atoms): 75 s on 16 vCPUs (AMD EPYC).", "test of whether clusters break a slab's bonds, on the learned potential PET-MAD-S v1.6.0 (52 atoms): 154 s on 4 vCPUs (AMD EPYC).", "test of whether clusters break a slab's bonds, on the learned potential PET-OMat-S v1.0.0 (52 atoms): 95 s on 4 vCPUs (AMD EPYC).", "drawing of a cluster's random starts, 14 runs (49 to 54 atoms): 2 to 5 s each on 4 vCPUs (AMD EPYC, Intel Xeon).", "r²SCAN+rVV10 points that relax a cluster (first steps chosen on PET-OMat-S v1.0.0, corrected to them), in the DFT code (49 atoms): 265 s on 8 vCPUs (Intel Xeon).", "r²SCAN+rVV10 points that relax a cluster, with the search for lower states (first steps chosen on PET-OMat-S v1.0.0, corrected to them), in the DFT code (49 atoms): 363 s on 16 vCPUs (Intel Xeon Platinum 8488C).", "PBEsol scan of a sheet's lattice constant in the DFT code (3 atoms): 15 s on 8 vCPUs (AMD EPYC).", "PBEsol relaxation of a clean slab, 2 runs (48 atoms): 13 to 287 s each on 16 vCPUs (AMD EPYC, Intel Xeon).", "PBEsol points that relax a cluster, with the search for lower states (first steps chosen on PET-OMat-S v1.0.0, corrected to them), in the DFT code (49 atoms): 113 s on 16 vCPUs (Intel Xeon).", "rev-vdW-DF2 scan of a sheet's lattice constant in the DFT code (3 atoms): 21 s on 8 vCPUs (AMD EPYC).", "rev-vdW-DF2 relaxation of a clean slab, 2 runs (48 atoms): 18 to 114 s each on 16 vCPUs (AMD EPYC, Intel Xeon 6975P-C).", "rev-vdW-DF2 points that relax a cluster, with the search for lower states (first steps chosen on PET-OMat-S v1.0.0, corrected to them), in the DFT code (49 atoms): 98 s on 16 vCPUs (AMD EPYC).", "r²SCAN+rVV10 single point of a clean slab, with the search for lower states, in the DFT code (48 atoms): 62 s on 16 vCPUs (AMD EPYC).", "r²SCAN+rVV10 states of a free atom in the DFT code (1 atoms): 35 s on 8 vCPUs (AMD EPYC).", "r²SCAN+rVV10 relaxation of a bulk metal in the DFT code (1 atoms): 9 s on 8 vCPUs (AMD EPYC).", "r²SCAN+rVV10 single point of a clean slab, for its band edges, in the DFT code (48 atoms): 9 s on one H200.", "PBEsol single point of a clean slab, with the search for lower states, in the DFT code (48 atoms): 36 s on 16 vCPUs (AMD EPYC).", "PBEsol states of a free atom in the DFT code (1 atoms): 15 s on 8 vCPUs (AMD EPYC).", "PBEsol relaxation of a bulk metal in the DFT code (1 atoms): 8 s on 8 vCPUs (AMD EPYC).", "rev-vdW-DF2 single point of a clean slab, with the search for lower states, in the DFT code (48 atoms): 49 s on 16 vCPUs (AMD EPYC).", "rev-vdW-DF2 states of a free atom in the DFT code (1 atoms): 26 s on 8 vCPUs (AMD EPYC).", "rev-vdW-DF2 relaxation of a bulk metal in the DFT code (1 atoms): 8 s on 8 vCPUs (AMD EPYC).", "HSE06+D3(BJ) single point of a clean slab, with the search for lower states, in the DFT code (48 atoms): 22 s on one H200.", "HSE06+D3(BJ) states of a free atom in the DFT code (1 atoms): 34 s on 8 vCPUs (AMD EPYC).", "HSE06+D3(BJ) single point of a clean slab, for its band edges, in the DFT code (48 atoms): 7 s on one H200."]}